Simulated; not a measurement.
{"title": "Ordered monolayers of R–Si(OH)₃ (R = 1H,1H,2H,2H-perfluorodecyl) on hydroxylated monoclinic ZrO₂(-111), with 4.5 bridging OH per nm²", "method": "Plane-wave PAW DFT in VASP 6.6.1, at 0 K with no vibrations. rev-vdW-DF2 relaxed the structures, and r²SCAN+rVV10, optB88-vdW and BEEF-vdW are single points on those. The three vdW-DFs use VASP's recommended PAW datasets at 500 eV, and r²SCAN+rVV10 harder ones at 600 eV. The single points have real-space projectors, a dipole correction and on a metal a finer mesh of k-points than the relaxations. Smearing is Gaussian, of 0.15 eV on a metal and otherwise 0.03, and energies are extrapolated to none. At each density, rigid molecules with extended chains were packed from random starts, the learned potential PET-MAD-S with D3 relaxed and varied the best of those, and DFT relaxed the lowest few. The free molecule is the lowest of up to four conformers, with its chain extended.", "known_errors": "This kind of calculation missed our marks against measured monolayers, each of which was compared at its measured density, or else at the one with the lowest energy per molecule. For 33 layers the change of work function was off by 0.5 to 0.6 eV (69 to 87%, by the functional), mostly too negative, which is about as poor as guessing one value. Only 8 of those were measured from a clean face, and there rev-vdW-DF2 was off by 0.4 eV (56%). The tilts of 22 were off by 23° (109%), mostly too large. The thicknesses of 13 were off by 18%, and the densities of 18 by 19%, both mostly too small. The energies are unchecked. A second, harder search of 55 random layers found a packing over 0.1 eV lower for 3 of them, by up to 0.3 eV (16%). It moved their changes of work function, which depend strongly on the packing, by about 0.14 eV (12%) on average, and by up to 1.6 eV. Finer k-points moved 16 layers' energies by at most 0.02 eV (0.3% on average). The layer is a perfect crystal with at most three molecules in its cell, on a flat face. So small a cell can space the heads unevenly, which overstates a layer's crowding. A real layer has disordered chains, domains and pinholes, and may rebuild the face, as thiolates do on Cu, Ag and Au by binding adatoms. The search started from the stated form of the head, with acidic protons free to move, so another form may be lower. No barrier to forming the layer, or to its falling apart, was calculated. The energies leave out the entropy that a gas loses on binding, and any solvent, so they don't by themselves say which density forms. Its silanols aren't condensed with each other, as a real silane layer's partly are.", "face": {"name": "hydroxylated monoclinic ZrO₂(-111), with 4.5 bridging OH per nm²", "made": "The slab was cut from the bulk crystal, with 3 trilayers, of which the lowest is held. Water was split on it, at places that were sought with the learned potential PET-MAD and ranked in r²SCAN+rVV10. Its back has the same ending, which is held too. It keeps the lattice constants of r²SCAN+rVV10, and was relaxed again in each layer's own cell.", "caveat": "Every OH bridges two Zr, whereas half of those on the like face of HfO₂ are terminal, so the two differ in their sites as well as their cation."}, "molecule": {"formula": "C₁₀H₇F₁₇O₃Si", "smiles": "O[Si](O)(O)CCC(F)(F)C(F)(F)C(F)(F)C(F)(F)C(F)(F)C(F)(F)C(F)(F)C(F)(F)F", "R": "1H,1H,2H,2H-perfluorodecyl"}, "equation": "O–H* + R–Si(OH)₃ → O–Si(OH)₂R* + H₂O", "notation": "* marks what is on the face, and a negative energy is downhill from the clean face and the gas. A tilt is from the face's normal, and the thickness runs from the clean face's highest atom to each molecule's highest, both other than H, and is averaged over the cell's molecules. The change of work function is that of the vacuum level over the face, against that under the slab. It leaves out band bending.", "layers": [{"molecules_per_nm²": 2.25, "area_per_molecule_Å²": 44.3, "molecules_in_the_cell": 1, "k_points": "3×3", "energy_of_the_equation_per_molecule_eV": {"rev-vdW-DF2": -2.18, "r²SCAN+rVV10": -2.43, "optB88-vdW": -2.68, "BEEF-vdW": -1.97}, "energy_per_area_in_rev-vdW-DF2_eV_per_nm²": -4.9, "change_of_work_function_eV": {"rev-vdW-DF2": 0.33, "r²SCAN+rVV10": 0.39, "optB88-vdW": 0.34, "BEEF-vdW": 0.38}, "tilt_of_each_tail_degrees": [54], "thickness_Å": 10.1, "gauche_bonds_within_the_cell's_tails": 0, "each_molecule's_bonds_to_the_face_Å": ["Si–O 1.64, O–Zr 2.20"], "packings_relaxed_with_the_potential": 72, "DFT's_other_packings_above_it_eV_per_molecule": [0.05, 0.06], "doubts": ["Some of these results are doubtful; see the notes after them."], "notes_on_the_results": {"doubts": ["Protons moved as it relaxed. In each cell the molecules have given 1 to the face, where by the equation they give none. The values are of the relaxed structure.", "Protons have made water of 1 of the face's own O in each cell, which stays in the layer.", "One of the face's O has moved by 1.0 Å under the layer, and the values include that change of the face."]}}], "structure_of_one_layer": {"molecules_per_nm²": 2.25, "cell_Å": [[6.32, 3.705, 0.0], [-5.65, 3.705, 0.0], [0.0, 0.0, 48.0]], "atoms_Å": ["O -0.31 2.76 1.40 held", "H 0.14 2.00 1.00 held", "O -4.02 3.33 1.66 held", "H 1.79 6.41 1.13 held", "O 5.01 4.13 2.31 held", "O 2.50 4.40 2.56 held", "O -1.50 4.38 2.63 held", "Zr -2.29 2.35 2.65 held", "Zr 3.74 2.63 3.04 held", "Zr 0.57 3.81 3.10 held", "O 1.75 2.01 3.18 held", "Zr 0.50 0.40 3.40 held", "O 0.24 5.85 3.74 held", "O -0.66 2.23 4.03 held", "O -3.40 3.07 4.24 held", "O 3.80 3.02 4.99", "O 1.03 3.90 5.32", "O 0.24 0.31 5.56", "Zr -0.10 5.74 5.86", "O -1.41 4.17 6.03", "Zr -0.27 2.34 6.19", "Zr -3.35 3.55 6.27", "O -2.23 1.73 6.45", "Zr 2.78 3.85 6.59", "O 1.80 1.86 6.87", "O 1.65 5.69 7.11", "O 4.53 2.88 7.48", "O -0.19 2.84 8.20", "O -3.00 3.67 8.50", "O 2.43 3.74 8.69", "Zr 1.53 1.77 9.05", "O 0.23 0.17 9.22", "Zr 2.06 5.76 9.28", "Zr 4.56 3.32 9.45", "Zr -1.27 3.65 9.81", "O -2.25 1.60 9.85", "O 0.14 5.20 9.81", "O -2.35 5.48 10.18", "O 0.48 2.46 10.76", "O -4.09 2.68 11.44", "H -4.81 3.23 11.83", "Si -0.36 2.17 12.13", "O -1.60 3.21 11.93", "O -0.77 0.50 12.11", "C 0.71 2.44 13.64", "C 1.10 3.91 13.81", "C 2.16 4.08 14.88", "F 1.82 3.40 16.03", "F 3.37 3.53 14.44", "C 2.44 5.55 15.30", "F 3.02 6.21 14.24", "F 1.23 6.15 15.57", "C 3.37 5.76 16.54", "F 2.70 5.37 17.66", "F 4.48 4.97 16.41", "C 3.85 7.24 16.73", "F 2.86 8.09 16.34", "F 4.94 7.45 15.93", "C 4.23 7.58 18.21", "F 4.88 6.52 18.76", "F 3.08 7.81 18.91", "C 5.16 8.84 18.34", "F 6.44 8.45 18.09", "F 4.78 9.77 17.41", "C 5.10 9.51 19.75", "F 5.08 8.55 20.72", "F 3.97 10.26 19.84", "C 6.32 10.45 20.05", "F 6.05 11.20 21.14", "F 7.44 9.73 20.29", "F 6.54 11.28 19.00", "H -3.16 2.90 11.81", "H -1.32 0.19 12.85", "H 0.21 2.07 14.55", "H 1.61 1.81 13.49", "H 0.22 4.52 14.08", "H 1.51 4.34 12.87"]}, "run_times": ["rev-vdW-DF2 relaxation of a molecule in VASP, with the learned potential PET-MAD-S choosing the steps, 2 runs (38 atoms): 879 to 1,079 s each on 32 vCPUs (AMD EPYC).", "single points of a molecule in VASP, in rev-vdW-DF2, optB88-vdW, BEEF-vdW (38 atoms): 2,614 s on 32 vCPUs (AMD EPYC).", "single points of a molecule in VASP, in r²SCAN+rVV10 (38 atoms): 759 s on 32 vCPUs (AMD EPYC).", "rev-vdW-DF2 relaxation of a molecule in VASP, with the learned potential PET-MAD-S choosing the steps (3 atoms): 206 s on 8 vCPUs (AMD EPYC).", "single points of a molecule in VASP, in rev-vdW-DF2, optB88-vdW, BEEF-vdW (3 atoms): 410 s on 8 vCPUs (AMD EPYC).", "single points of a molecule in VASP, in r²SCAN+rVV10 (3 atoms): 295 s on 8 vCPUs (AMD EPYC).", "search over packings with the learned potential PET-MAD-S and D3 (77 atoms): 686 s on 16 vCPUs (AMD EPYC).", "rev-vdW-DF2 relaxation in VASP, with the learned potential PET-MAD-S choosing the steps, 3 runs (77 atoms): 633 to 669 s each on 32 vCPUs (AMD EPYC, Intel Xeon).", "rev-vdW-DF2 relaxation in VASP, with the learned potential PET-MAD-S choosing the steps, 2 runs (42 atoms): 925 to 1,031 s each on 16 vCPUs (AMD EPYC).", "single points in VASP, in rev-vdW-DF2, optB88-vdW, BEEF-vdW (77 atoms): 1,061 s on 32 vCPUs (AMD EPYC).", "single points in VASP, in r²SCAN+rVV10, 2 runs (42 to 77 atoms): 700 to 1,475 s each on 32 vCPUs (AMD EPYC).", "single points in VASP, in rev-vdW-DF2, with spin (77 atoms): 736 s on 32 vCPUs (Intel Xeon).", "single points in VASP, in rev-vdW-DF2, optB88-vdW, BEEF-vdW (42 atoms): 961 s on 16 vCPUs (AMD EPYC)."]}